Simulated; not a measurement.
{"property": "energy of slip along a plane", "host": "PtAl2", "host_structure": "fluorite-type", "slip": "slip by 1/2[1 1 0] on (0 0 1)", "series": ["The slip by 1/2[1 1 0] on (0 0 1) in fluorite-type crystals", "Slip in fluorite-type PtAl2"], "definition": "It's the generalised stacking-fault energy: the excess over the perfect crystal, for each unit of area, as the crystal above a plane slips on that below. Its highest value is the unstable fault energy, and isn't a dislocation's Peierls barrier. On the straight path the atoms and the cell relax only along the normal. Its second half mirrors its first. On the free path they also relax sideways, at right angles to the vector. No atom relaxes along the vector, and the plane keeps its smallest cell, so a lower route may exist. Where the plane has unlike gaps between its layers of atoms, the curve is for one of them, which the structure shows.", "method": "r²SCAN, with plane waves and PAW, in a leaning periodic cell of 21 atoms with no vacuum, and one slip plane in its 21 Å. The learned potential PET-MAD mapped 165 shifts, up to 1.5 Å to either side of the straight path. Its lowest route gave the free path's starts. The plane waves faded out smoothly about a cutoff of 570 eV, with Gaussian smearing of 0.2 eV, and energies are taken to zero width. It was relaxed on 14×14×4 (generalised) k-points, and its energy is on 20×20×4 (generalised). The DFT code's search for lower electronic states ran on each final structure, and included magnetic ones. PBEsol, RPBE and LDA repeated the highest points as single points on r²SCAN's structures, at 330, 330 and 330 eV. The structures were scaled by 0.999 for PBEsol, 1.013 for RPBE and 0.991 for LDA, which brings the pure host to that functional's own volume. There is no spin–orbit coupling, and no vibration or temperature. Neighbours are listed out to 3.12 Å, or to 1.22 times the nearest one's distance if that is more.", "known_errors": "The energy of slip hasn't been checked against measurements. Cells half as long again moved six curves' tops by 0.3% on average. A search on a wider grid, with about four times the points, found no lower unbroken path for any of 20 curves drawn at random.", "geometry_r2SCAN": {"vector_in_the_printed_cells_ang": [0.0, 4.176, 0.0], "its_length_ang": 4.176, "gap_between_the_atomic_planes_ang": 1.476}, "straight_path": {"highest_energy_mJ_per_m2": {"r2SCAN": 2062, "PBEsol": 2017, "RPBE": 1784, "LDA": 2087}, "agreement": "The methods agree on the sign. They span 303, or 15% of their mean size.", "its_share_of_the_vector": 0.5, "steepest_slope_r2SCAN_GPa": 14.47, "curve_r2SCAN": {"share_of_the_vector": [0.062, 0.125, 0.188, 0.25, 0.312, 0.375, 0.438, 0.5], "energy_mJ_per_m2": [158, 495, 871, 1237, 1569, 1837, 2006, 2062], "restoring_stress_GPa": [10.76, 14.18, 14.37, 13.55, 11.72, 8.53, 4.33, 0.0], "expansion_along_the_normal_ang": [0.03, 0.12, 0.22, 0.31, 0.4, 0.5, 0.6, 0.64], "shortest_distance_across_the_plane_ang": ["Pt–Al 2.41", "Pt–Al 2.37", "Pt–Al 2.36", "Pt–Al 2.36", "Pt–Al 2.36", "Pt–Al 2.37", "Pt–Al 2.39", "Pt–Al 2.39"]}, "at_the_highest_point_r2SCAN": {"on_the_coarser_mesh_mJ_per_m2": 2054, "nearest_inequivalent_atoms": [{"element": "Al", "height_ang": -2.57, "neighbours_ang": "2 Pt at 2.498, 2 Pt at 2.537, 1 Al at 2.941, 4 Al at 2.953", "bader_charge_e": 2.05}, {"element": "Al", "height_ang": -2.54, "neighbours_ang": "2 Pt at 2.483, 2 Pt at 2.553, 4 Al at 2.953, 1 Al at 2.965", "bader_charge_e": 2.06}, {"element": "Pt", "height_ang": -1.2, "neighbours_ang": "1 Al at 2.392, 2 Al at 2.483, 2 Al at 2.498", "bader_charge_e": -2.85}, {"element": "Al", "height_ang": 0.97, "neighbours_ang": "2 Pt at 2.559, 4 Al at 2.962, 1 Al at 3.008", "bader_charge_e": 1.35}, {"element": "Al", "height_ang": 1.2, "neighbours_ang": "1 Pt at 2.392, 2 Pt at 2.435, 1 Al at 2.814, 4 Al at 2.962", "bader_charge_e": 1.83}, {"element": "Pt", "height_ang": 2.45, "neighbours_ang": "2 Al at 2.435, 2 Al at 2.559, 2 Al at 2.588, 2 Al at 2.608", "bader_charge_e": -4.37}], "cell_ang": [[4.176, 0.0, 0.0], [0.0, 4.176, 0.0], [-2.088, 0.0, 21.311]], "atoms_ang": ["Al 0.000 2.088 0.880", "Al 2.088 0.000 0.876", "Pt 2.088 2.088 2.357", "Al 2.088 0.000 3.831", "Al 0.000 2.088 3.828", "Pt 0.000 0.000 5.328", "Al 0.000 2.088 6.768", "Al 2.088 0.000 6.796", "Pt 2.088 2.088 8.139", "Al 2.088 2.088 10.531", "Al 0.000 0.000 10.305", "Pt 0.000 2.088 11.784", "Al 0.000 0.000 13.313", "Al 2.088 2.088 13.346", "Pt 2.088 0.000 14.798", "Al 2.088 2.088 16.280", "Al 0.000 0.000 16.281", "Pt 0.000 2.088 17.762", "Al 0.000 0.000 19.236", "Al 2.088 2.088 19.237", "Pt 2.088 0.000 20.708"]}}, "free_path": "It leapt 1.3 Å sideways between two points, past a ridge that wasn't calculated, so it gives no barrier.", "perfect_crystal_r2SCAN": {"space_group": "Fm-3m (225)", "unstrained_cell_to_which_the_indices_refer": {"a_ang": 5.906, "b_ang": 5.906, "c_ang": 5.906, "alpha": 90.0, "beta": 90.0, "gamma": 90.0}, "bulk_modulus_at_fixed_shape_and_sites_GPa": 141, "atoms": [{"element": "Al", "neighbours_ang": "4 Pt at 2.557, 6 Al at 2.953", "bader_charge_e": 2.01}, {"element": "Pt", "neighbours_ang": "8 Al at 2.557", "bader_charge_e": -4.03}]}, "run_times": ["r²SCAN relaxation of the perfect crystal, in the DFT code (3 atoms): 20 s on 8 vCPUs (AMD EPYC).", "a search of paths of slip on the learned potential PET-MAD (12 atoms): 27 s on 16 vCPUs (AMD EPYC).", "r²SCAN single points of the perfect crystal, in the DFT code (21 atoms): 505 s on 8 vCPUs (AMD EPYC 9755).", "r²SCAN relaxations and single points along a slip, in the DFT code, in which at least one calculation stopped for want of memory, 22 runs (21 atoms): 1,516 to 3,608 s each on 16 vCPUs (AMD EPYC 9755, Intel Xeon 6975P-C, Intel Xeon Platinum 8259CL, Intel Xeon Platinum 8488C).", "r²SCAN relaxations and single points along a slip, in the DFT code, 3 runs (21 atoms): 678 to 3,092 s each on 16 vCPUs (AMD EPYC 9755, Intel Xeon Platinum 8488C).", "PBEsol search for the perfect crystal's volume, in the DFT code (3 atoms): 5 s on 8 vCPUs (AMD EPYC).", "PBEsol single points on r²SCAN's structures, in the DFT code (21 atoms): 28 s on one H100.", "RPBE search for the perfect crystal's volume, in the DFT code (3 atoms): 7 s on 8 vCPUs (AMD EPYC).", "RPBE single points on r²SCAN's structures, in the DFT code (21 atoms): 27 s on one H100.", "LDA search for the perfect crystal's volume, in the DFT code (3 atoms): 5 s on 8 vCPUs (AMD EPYC).", "LDA single points on r²SCAN's structures, in the DFT code (21 atoms): 26 s on one H100."]}